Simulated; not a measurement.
{"material": "I4₁md TaP(103) on C2/m Y₂Si₂O₇(110)", "family": "metals on semiconductors and insulators", "design": {"substrate": "Y2Si2O7", "film": "TaP", "fit": 1}, "method": "One abrupt interface between two stoichiometric slabs in vacuum, at 0 K, with the film strained to the substrate. Indices are on the axes of each space group's standard setting. Each crystal was relaxed beforehand in r²SCAN+rVV10 in VASP. The learned potential PET-MAD ranked its faces and endings, and with D3 chose the arrangement, and but for magnetic metals and some other magnets set the film's thinning and inner displacements and each slab's far face, which DFT holds as they are. r²SCAN+rVV10 in our DFT code (PAW, 480 eV, dipole correction) relaxed up to 6 Å on each side of the interface, and the same atoms of each slab alone, for up to three pairs of endings. The values are those of the pair with the highest work of separation less the cost of its two cuts, which is the potential's less what the bare slabs gain in DFT. Band edges are those of the unstrained bulk crystals in HSE06, plus any spin–orbit shift from r²SCAN in VASP, lined up by the atoms' potentials in each slab's middle, and followed to the interface along any field there.", "check_against_measurements": {"summary": "The barriers were compared with published measurements on 249 pairs, whatever face was measured and with a pair's two barriers related by its measured gap, and were 0.45 eV off for electrons and 0.53 for holes (root mean square), with the largest misses on wide gaps. Their differences between two substrates under one metal beat predicting none, though for electrons only narrowly without the gaps of over 5 eV, but those between two metals on one substrate didn't: they were 0.44 eV off against 0.38, though 70% of those measured at 0.2 eV or more had the right sign. The works were compared with those of 62 pairs, mostly from liquid drops on ceramics or glass and then raised by 28% (the median by which the solid metals' calculated surface energies exceed their liquids' measured surface tensions), and were 0.76 J/m² too high on average, most of all on nitrides, SiC and diamond, and their differences were worse than predicting none (1.04 against 0.54 J/m²). The dipole is unchecked. Where two metals' barriers were calculated to differ by 0.65 eV or more, the measured difference was typically a third of that, so a ranking of metals is the calculation's, and may not hold in real contacts. The 25 electron barriers that were calculated at 0.6 eV or less, with 1.5 eV or more for holes, were 0.5 eV too low on average. About a fifth of the library was added after this comparison: most of its magnets, ordered alloys and semimetals, every crystal of over 24 atoms, and those with Pr, Nd or a noble gas. Eleven electron barriers with those metals, seven of them Cr's, were then 0.77 eV off, or 0.43 without Cr on BN, which was 2.2 eV too low. Three more were stopped unfinished.", "properties": {"electron barrier": {"bar": "missed, with an error in a change of substrate of 0.63 eV, against a bar of 0.40 and 1.31 for predicting no change", "least_change_taken_as_resolved": "0.65 eV"}, "hole barrier": {"bar": "missed, with an error in a change of substrate of 0.80 eV, against a bar of 0.40 and 1.71 for predicting no change", "least_change_taken_as_resolved": "0.8 eV"}}, "failed": {"a barrier's change between two metals on one substrate": "an error of 0.44 eV, against a bar of 0.40 and 0.38 for predicting no change", "work of separation": "an error in a change of 1.04 J/m², against a bar of 0.45 and 0.54 for predicting no change"}}, "known_limit": "Against measurements of liquid metals on crystals with a gap, this method's works of separation did worse than predicting no change. They are those of ideal, clean faces, and can be many times the measured ones, above all on diamond, SiC and nitrides.", "warnings": ["Nothing tests how far the two crystals would react in time, or whether this interface could be grown. Other faces, endings or oxygen contents can give very different values."], "caution": "Some of these results are doubtful; see the notes after them.", "substrate": {"formula": "Y2Si2O7", "space_group": "C2/m", "lattice_lengths_A": [6.876, 8.965, 4.718], "face": "(110)", "cells_in_the_ending": 1, "outer_planes_before_relaxing": "O₂, Y at 0.4 Å, Si at 0.9 Å, O at 1.6 Å", "on_the_relaxed_bare_face": "each element's outermost atom lies at a depth of 0.0 Å for O, 0.6 Å for Y and 0.9 Å for Si", "hse06_gap_eV": 6.62, "r2scan_rvv10_gap_without_spin_orbit_coupling_eV": 5.37, "spin_orbit_coupling_included": true, "bare_ionisation_energy_eV": 7.84, "bare_electron_affinity_eV": 1.22}, "film": {"formula": "TaP", "space_group": "I4_1md", "lattice_lengths_A": [3.318, 3.318, 11.35], "face": "(103)", "cells_in_the_ending": 1, "outer_planes_before_relaxing": "P, TaP at 0.6 Å, Ta at 1.2 Å, P at 2.5 Å", "on_the_relaxed_bare_face": "each element's outermost atom lies at a depth of 0.0 Å for P and 0.7 Å for Ta", "note": "The lattice lengths are the unstrained crystal's, and the bare levels the strained film's.", "bare_work_function_eV": 5.0}, "fit": "3 cells of TaP(103) on 3 of Y₂Si₂O₇(110), with [3-1-1] along [1-1-2], in 79.3 Å² and 192 atoms; the film is strained by +4.8% and +0.8% in the plane and −1.6% along its normal", "values": {"electron_barrier_eV": 2.25, "hole_barrier_eV": 4.37, "work_of_separation_J_per_m2": 0.79, "shortest_distance_across_A": 1.77, "interface_dipole_eV": 1.53}, "standard_errors": {}, "definitions": {"electron_barrier_eV": "The substrate's conduction edge less the Fermi level.", "hole_barrier_eV": "The Fermi level less the substrate's valence edge.", "work_of_separation_J_per_m2": "The energy to part the interface into two relaxed slabs, with the film still strained.", "shortest_distance_across_A": "The shortest distance between an atom of the substrate and one of the film.", "interface_dipole_eV": "How far joining raises the film's levels against the substrate's, from where a common vacuum level puts them."}, "search": ["the learned potential PET-MAD, with D3's dispersion, relaxed 32 placings, and has a work of separation of 0.94 J/m² for this one", "Y₂Si₂O₇ ends, before relaxing and in one cell of its face, in O₂, Y at 0.4 Å, Si at 0.9 Å, O at 1.6 Å", "TaP ends, before relaxing and in one cell of its face, in P, TaP at 0.6 Å, Ta at 1.2 Å, P at 2.5 Å"], "other_endings": [], "bonding": "shortest distance across 1.77 Å (P–O, the film's atom first); contacts within 1.17 times their covalent radii and 0.7 Å of both atoms' shortest: P–O 1.3 per nm² at 1.77 Å, Ta–O 3.8 per nm² at 2.16–2.34 Å, P–Y 6.3 per nm² at 2.73–3.23 Å, Ta–Y 1.3 per nm² at 3.44 Å", "structure": {"cell_A": [[-5.417, 5.606, 0.0], [-8.736, -5.606, 0.0], [0.0, 0.0, 46.08]], "symbols": "O O Y Si O O O Si Y O O O O Y Si O O O Si Y O O O O Y Si O O O Si Y O O O O Y Si O O O Si Y O O O O Y Si O O O Si Y O O O O Y Si O O O Si Y O O O O Y Si O O O Si Y O O O O Y Si O O O Si Y O O O O Y Si O O O Si Y O O O O Y Si O O O Si Y O O O O Y Si O O O Si Y O O O O Y Si O O O Si Y O O Ta Ta P P Ta Ta P P Ta Ta P P Ta Ta P P Ta Ta P P Ta Ta P P Ta Ta P P Ta Ta P P Ta Ta P P Ta Ta P P Ta Ta P P Ta Ta P P Ta Ta P P Ta Ta P P Ta Ta P P", "substrate_atoms": 132, "positions_from_the_learned_potential_A": [[-6.6, 0.4, 6.93], [-9.83, 2.73, 6.67], [-2.88, -1.48, 7.28], [-5.94, 1.7, 7.62], [-7.07, 2.68, 8.34], [-4.98, 1.18, 8.87], [-3.58, -1.08, 9.28], [-9.17, 0.11, 9.99], [-7.54, 3.09, 10.49], [-0.98, -0.57, 10.78], [-8.26, 1.02, 10.99], [-6.1, 2.36, 12.14], [-3.27, -1.59, 12.17], [-6.82, 0.29, 12.56], [-5.17, 3.36, 13.04], [-6.1, 4.51, 13.75], [-9.17, 2.48, 14.21], [-7.54, 0.45, 14.68], [-8.46, 1.6, 15.39], [-6.82, 4.67, 15.86], [-4.94, 0.94, 16.26], [-7.54, 2.6, 16.29], [-5.4, 3.93, 17.52], [-2.57, -0.03, 17.55], [-6.12, 1.85, 17.95], [-3.77, -0.68, 18.42], [-9.41, 0.46, 19.13], [-3.06, -1.56, 19.6], [-6.84, 2.02, 20.06], [-7.76, 3.16, 20.77], [-5.42, 0.63, 21.24], [-8.96, 2.51, 21.64], [-6.84, 4.16, 21.67], [-3.97, -0.09, 22.91], [-6.53, 1.46, 23.11], [-5.41, 3.43, 23.39], [-7.79, 0.82, 23.92], [-8.58, 2.03, 24.66], [-2.36, 0.09, 25.03], [-6.17, 3.83, 25.73], [-1.73, -0.6, 26.35], [-9.5, 2.39, 26.75], [-2.95, -1.15, 27.28], [-5.89, 0.3, 27.1], [-1.88, 0.4, 6.93], [-5.11, 2.73, 6.67], [-12.32, -1.48, 7.28], [-9.95, -3.9, 7.62], [-11.09, -2.92, 8.34], [-9.0, -4.42, 8.87], [-13.01, -1.08, 9.28], [-4.45, 0.11, 9.99], [-11.56, -2.51, 10.49], [-10.41, -0.57, 10.78], [-3.54, 1.02, 10.99], [-10.11, -3.24, 12.14], [-3.97, 4.02, 12.17], [-2.1, 0.29, 12.56], [-9.19, -2.24, 13.04], [-10.11, -1.1, 13.75], [-4.46, 2.48, 14.21], [-2.82, 0.45, 14.68], [-3.74, 1.6, 15.39], [-10.83, -0.93, 15.86], [-8.96, -4.66, 16.26], [-2.82, 2.6, 16.29], [-9.41, -1.68, 17.52], [-12.01, -0.03, 17.55], [-10.13, -3.76, 17.95], [-13.21, -0.68, 18.42], [-4.7, 0.46, 19.13], [-12.49, -1.56, 19.6], [-2.12, 2.02, 20.06], [-11.78, -2.44, 20.77], [-0.7, 0.63, 21.24], [-4.24, 2.51, 21.64], [-10.85, -1.45, 21.67], [-13.43, -0.14, 22.69], [-1.9, 1.59, 22.99], [-9.4, -2.18, 23.27], [-3.11, 0.93, 23.86], [-4.08, 2.03, 24.63], [-11.97, -0.56, 24.59], [-9.86, -1.92, 25.43], [-11.02, -0.85, 25.92], [-4.71, 2.53, 26.75], [-11.95, -1.59, 26.97], [-0.86, 0.53, 27.18], [-11.32, 0.4, 6.93], [-9.13, -2.88, 6.67], [-7.6, -1.48, 7.28], [-10.65, 1.7, 7.62], [-6.37, -2.92, 8.34], [-9.7, 1.18, 8.87], [-8.29, -1.08, 9.28], [-13.89, 0.11, 9.99], [-6.84, -2.51, 10.49], [-5.69, -0.57, 10.78], [-7.56, -4.59, 10.99], [-5.4, -3.24, 12.14], [-7.99, -1.59, 12.17], [-11.53, 0.29, 12.56], [-4.47, -2.24, 13.04], [-5.4, -1.1, 13.75], [-8.48, -3.13, 14.21], [-12.25, 0.45, 14.68], [-7.76, -4.01, 15.39], [-6.12, -0.93, 15.86], [-9.66, 0.94, 16.26], [-6.84, -3.01, 16.29], [-4.7, -1.68, 17.52], [-7.29, -0.03, 17.55], [-10.83, 1.85, 17.95], [-8.49, -0.68, 18.42], [-8.72, -5.14, 19.13], [-7.78, -1.56, 19.6], [-6.14, -3.59, 20.06], [-7.06, -2.44, 20.77], [-10.13, 0.63, 21.24], [-8.26, -3.1, 21.64], [-6.14, -1.45, 21.67], [-8.73, -0.07, 22.91], [-11.23, 1.48, 22.99], [-4.62, -2.2, 23.29], [-12.47, 0.72, 23.68], [-7.92, -3.75, 24.45], [-7.27, -0.36, 25.0], [-4.93, -1.58, 25.36], [-6.22, -0.96, 26.09], [-8.55, -3.32, 26.46], [-6.6, -2.29, 27.02], [-10.41, 0.56, 26.33], [-6.2, 0.11, 39.28], [-4.41, -2.76, 38.96], [-8.64, 0.74, 39.41], [-6.78, -2.23, 38.68], [-7.31, 1.91, 37.36], [-5.6, -0.85, 36.73], [-9.7, 2.52, 36.62], [-8.0, -0.24, 36.08], [-5.96, -3.66, 34.82], [-6.75, 1.02, 34.25], [-5.44, -1.17, 34.21], [-9.15, 1.64, 33.61], [-7.11, -1.77, 32.36], [-10.82, 1.07, 31.76], [-6.62, 0.7, 31.79], [-4.89, -2.06, 31.13], [-8.27, 0.1, 29.97], [-6.55, -2.61, 29.33], [-10.68, 0.77, 29.28], [-5.9, -0.15, 28.84], [-3.29, 1.98, 39.28], [-1.5, -0.89, 38.96], [-5.73, 2.61, 39.41], [-3.87, -0.37, 38.68], [-4.4, 3.78, 37.36], [-2.69, 1.02, 36.73], [-6.79, 4.39, 36.62], [-5.09, 1.63, 36.08], [-3.05, -1.79, 34.82], [-3.84, 2.89, 34.25], [-2.53, 0.7, 34.21], [-6.24, 3.49, 33.62], [-4.19, 0.1, 32.39], [-7.91, 2.9, 31.76], [-3.65, 2.6, 31.81], [-1.97, -0.22, 31.19], [-5.31, 1.98, 30.06], [-3.52, -0.87, 29.35], [-7.7, 2.47, 29.26], [-3.13, 1.58, 28.86], [-9.12, -1.76, 39.28], [-7.32, -4.63, 38.96], [-11.56, -1.13, 39.41], [-9.69, -4.1, 38.68], [-10.22, 0.04, 37.36], [-8.51, -2.72, 36.73], [-12.61, 0.66, 36.62], [-10.92, -2.11, 36.08], [-0.13, 0.08, 34.82], [-9.66, -0.85, 34.25], [-8.36, -3.04, 34.21], [-12.06, -0.23, 33.62], [-10.02, -3.64, 32.38], [-4.99, 4.78, 31.79], [-9.54, -1.15, 31.77], [-7.8, -3.94, 31.13], [-11.21, -1.73, 29.93], [-9.48, -4.6, 29.37], [-4.89, 4.42, 29.34], [-8.99, -2.1, 28.84]], "relaxed_positions_A": [[-6.6, 0.4, 6.93], [-9.83, 2.73, 6.67], [-2.88, -1.48, 7.28], [-5.94, 1.7, 7.62], [-7.07, 2.68, 8.34], [-4.98, 1.18, 8.87], [-3.58, -1.08, 9.28], [-9.17, 0.11, 9.99], [-7.54, 3.09, 10.49], [-0.98, -0.57, 10.78], [-8.26, 1.02, 10.99], [-6.1, 2.36, 12.14], [-3.27, -1.59, 12.17], [-6.82, 0.29, 12.56], [-5.17, 3.36, 13.04], [-6.1, 4.51, 13.75], [-9.17, 2.48, 14.21], [-7.54, 0.45, 14.68], [-8.46, 1.6, 15.39], [-6.82, 4.67, 15.86], [-4.94, 0.94, 16.26], [-7.54, 2.6, 16.29], [-5.4, 3.93, 17.52], [-2.57, -0.03, 17.55], [-6.12, 1.85, 17.95], [-3.77, -0.68, 18.42], [-9.41, 0.46, 19.13], [-3.06, -1.56, 19.6], [-6.84, 2.02, 20.06], [-7.76, 3.16, 20.77], [-5.42, 0.63, 21.24], [-8.96, 2.51, 21.64], [-6.84, 4.16, 21.67], [-3.96, -0.09, 22.89], [-6.52, 1.47, 23.09], [-5.4, 3.44, 23.4], [-7.78, 0.83, 23.9], [-8.56, 2.04, 24.65], [-2.33, 0.06, 24.99], [-6.13, 3.84, 25.74], [-1.7, -0.59, 26.33], [-9.48, 2.41, 26.79], [-2.91, -1.12, 27.28], [-5.9, 0.29, 27.12], [-1.88, 0.4, 6.93], [-5.11, 2.73, 6.67], [-12.32, -1.48, 7.28], [-9.95, -3.9, 7.62], [-11.09, -2.92, 8.34], [-9.0, -4.42, 8.87], [-13.01, -1.08, 9.28], [-4.45, 0.11, 9.99], [-11.56, -2.51, 10.49], [-10.41, -0.57, 10.78], [-3.54, 1.02, 10.99], [-10.11, -3.24, 12.14], [-3.97, 4.02, 12.17], [-2.1, 0.29, 12.56], [-9.19, -2.24, 13.04], [-10.11, -1.1, 13.75], [-4.46, 2.48, 14.21], [-2.82, 0.45, 14.68], [-3.74, 1.6, 15.39], [-10.83, -0.93, 15.86], [-8.96, -4.66, 16.26], [-2.82, 2.6, 16.29], [-9.41, -1.68, 17.52], [-12.01, -0.03, 17.55], [-10.13, -3.76, 17.95], [-13.21, -0.68, 18.42], [-4.7, 0.46, 19.13], [-12.49, -1.56, 19.6], [-2.12, 2.02, 20.06], [-11.78, -2.44, 20.77], [-0.7, 0.63, 21.24], [-4.24, 2.51, 21.64], [-10.85, -1.45, 21.67], [-13.42, -0.14, 22.67], [-1.89, 1.59, 22.96], [-9.4, -2.17, 23.26], [-3.09, 0.92, 23.83], [-4.05, 2.02, 24.6], [-12.02, -0.56, 24.63], [-9.85, -1.86, 25.39], [-11.01, -0.81, 25.93], [-4.63, 2.54, 26.73], [-11.87, -1.6, 27.02], [-0.84, 0.56, 27.15], [-11.32, 0.4, 6.93], [-9.13, -2.88, 6.67], [-7.6, -1.48, 7.28], [-10.65, 1.7, 7.62], [-6.37, -2.92, 8.34], [-9.7, 1.18, 8.87], [-8.29, -1.08, 9.28], [-13.89, 0.11, 9.99], [-6.84, -2.51, 10.49], [-5.69, -0.57, 10.78], [-7.56, -4.59, 10.99], [-5.4, -3.24, 12.14], [-7.99, -1.59, 12.17], [-11.53, 0.29, 12.56], [-4.47, -2.24, 13.04], [-5.4, -1.1, 13.75], [-8.48, -3.13, 14.21], [-12.25, 0.45, 14.68], [-7.76, -4.01, 15.39], [-6.12, -0.93, 15.86], [-9.66, 0.94, 16.26], [-6.84, -3.01, 16.29], [-4.7, -1.68, 17.52], [-7.29, -0.03, 17.55], [-10.83, 1.85, 17.95], [-8.49, -0.68, 18.42], [-8.72, -5.14, 19.13], [-7.78, -1.56, 19.6], [-6.14, -3.59, 20.06], [-7.06, -2.44, 20.77], [-10.13, 0.63, 21.24], [-8.26, -3.1, 21.64], [-6.14, -1.45, 21.67], [-8.72, -0.06, 22.89], [-11.23, 1.47, 23.0], [-4.62, -2.21, 23.32], [-12.48, 0.72, 23.68], [-7.93, -3.73, 24.42], [-7.24, -0.36, 24.98], [-4.9, -1.56, 25.37], [-6.2, -0.95, 26.08], [-8.56, -3.28, 26.43], [-6.64, -2.25, 27.0], [-10.43, 0.61, 26.3], [-6.22, 0.09, 39.29], [-4.43, -2.78, 38.97], [-8.66, 0.73, 39.42], [-6.8, -2.25, 38.69], [-7.33, 1.89, 37.37], [-5.62, -0.87, 36.73], [-9.72, 2.51, 36.62], [-8.02, -0.26, 36.09], [-5.98, -3.68, 34.83], [-6.77, 1.0, 34.26], [-5.46, -1.18, 34.22], [-9.17, 1.62, 33.63], [-7.14, -1.79, 32.37], [-10.84, 1.04, 31.78], [-6.64, 0.68, 31.8], [-4.9, -2.08, 31.16], [-8.3, 0.06, 29.96], [-6.55, -2.59, 29.31], [-10.7, 0.77, 29.29], [-5.91, -0.13, 28.84], [-3.31, 1.96, 39.29], [-1.52, -0.91, 38.97], [-5.75, 2.59, 39.42], [-3.89, -0.38, 38.69], [-4.42, 3.76, 37.37], [-2.71, 1.0, 36.73], [-6.81, 4.38, 36.62], [-5.11, 1.61, 36.09], [-3.07, -1.81, 34.83], [-3.86, 2.87, 34.26], [-2.55, 0.68, 34.22], [-6.26, 3.48, 33.63], [-4.22, 0.08, 32.39], [-7.93, 2.88, 31.77], [-3.68, 2.58, 31.8], [-2.0, -0.23, 31.18], [-5.36, 1.98, 30.04], [-3.56, -0.92, 29.34], [-7.77, 2.42, 29.26], [-3.15, 1.55, 28.86], [-9.14, -1.78, 39.29], [-7.34, -4.65, 38.97], [-11.58, -1.14, 39.42], [-9.71, -4.12, 38.69], [-10.24, 0.03, 37.37], [-8.53, -2.74, 36.73], [-12.63, 0.64, 36.62], [-10.94, -2.13, 36.09], [-0.15, 0.06, 34.83], [-9.68, -0.86, 34.26], [-8.38, -3.05, 34.22], [-12.08, -0.25, 33.64], [-10.03, -3.66, 32.37], [-5.01, 4.76, 31.8], [-9.57, -1.18, 31.77], [-7.82, -3.95, 31.14], [-11.24, -1.75, 29.9], [-9.48, -4.61, 29.36], [-4.91, 4.41, 29.32], [-8.99, -2.15, 28.88]], "largest_force_eV_per_A": 0.064}, "notes_on_the_results": {"warnings": ["TaP has few states at its Fermi level, which its faces, strain or doping can therefore move, and it's calculated without spin–orbit coupling."]}, "run_times": ["structure search with the learned potential PET-MAD and D3 (192 atoms): 512 s on 16 vCPUs (AMD EPYC).", "r²SCAN+rVV10 potentials and edges of a bulk crystal in our DFT code (11 atoms): 6 s on 16 vCPUs (AMD EPYC).", "HSE06 band edges of a bulk crystal in our DFT code (11 atoms): 8 s on 16 vCPUs (AMD EPYC).", "r²SCAN+rVV10 relaxation of a slab in our DFT code, 3 runs (60 to 192 atoms): 56 to 329 s each on 16 vCPUs (AMD EPYC, Intel Xeon).", "r²SCAN+rVV10 single point of a slab in our DFT code (192 atoms): 468 s on 60 vCPUs (Intel Xeon).", "r²SCAN+rVV10 single point of a slab in our DFT code, 2 runs (60 to 132 atoms): 70 to 405 s each on 16 vCPUs (Intel Xeon)."]}